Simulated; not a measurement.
{"reaction": "TaCp(CO)4 + HCl → TaCl(CO)4 + CpH", "what": "Protolysis in the gas: the Cl of HCl takes the place of Cp on Ta, and that leaves with its H.", "abbreviations": {"CpH": "cyclopentadiene, C5H6", "Cp": "cyclopentadienyl, C5H5"}, "about": "One reaction of two uncharged molecules in the gas. The first is a precursor for atomic layer or chemical vapour deposition, a fragment of one or the product of its earlier exchanges, and the other a co-reactant, etchant, by-product or radical that it may meet. Such reactions run where doses overlap, and are only analogues of those on a surface. The reaction was listed by rule, so the same pair may react faster in another way, and its molecules may never have been made. Each is taken as a monomer, though some, such as BH3 and many of Al's, dimerise. Formulas show which atoms are joined, and no multiple bonds.", "method": {"program": "PySCF 2.15.1, in Gaussian basis sets with density fitting. Elements beyond Kr have scalar-relativistic core potentials, and lighter ones no relativity.", "search": "The learned potential OrbMol-v2 searched each molecule's shapes, conformers and spins. It sought the path from random guesses with the bonds half made, and by drawing the free molecules together, and followed each saddle down on both sides. Isomers of one complex are taken to interconvert freely.", "structures": "The lowest few forms of each molecule and the lowest path's saddles were relaxed in ωB97X-D3(BJ), in def2-TZVP with def2-SVP on C and H. So were that path's intermediates, and the reactants' complex and the deepest one where the potential binds them by over 34 kJ/mol, in one whole spin. That functional also gave the harmonic vibrations (by finite differences), the dipoles, the Mayer bond orders and the Hirshfeld charges, whose free atoms are spherical, spin-restricted Hartree–Fock ones.", "energies": "Single points on those structures in def2-TZVPD, with no counterpoise correction. ωB97M-V is the main method, and each molecule has the spin that is lowest in it. Open shells are unrestricted, and so is a singlet saddle, pair's complex or molecule with a partly filled d shell, where ωB97X-D3(BJ) finds that lower. Those states were tested for stability only in that functional, from which the others start. The d⁰ molecules of Cr, Ru and Os were tested too, unless a doubt says otherwise, but are taken as open shells only where all four functionals prefer that by 8 kJ/mol or more, since exact exchange favours it. Other singlet molecules are restricted and untested. r²SCAN has no exact exchange, and usually puts barriers too low. Spin–orbit coupling is left out, but for the levels of free O, OH and halogen atoms, which are from separate first-order PBE0 runs in our DFT code.", "thermal_terms": "Ideal gases at 1 bar, of rigid rotors with unscaled harmonic vibrations, each in one conformer. The entropy of modes under about 100 cm⁻¹ is damped by Grimme's formula. All the methods share these terms.", "rates": "Transition-state theory from the free reactants over each saddle, with Eckart's tunnelling. That is in series with their meeting, as hard spheres 5 Å across, and with the products' parting, by detailed balance with such a meeting (or for a single product, with its falling apart at kT/h). They're forward rates, in the limit of high pressure, with any complex in a steady state. An error of 10 kJ/mol changes one eightfold at 300 °C. The shared entropies' error can be tenfold too, and isn't in the spread."}, "known_errors": ["Against measurements on small molecules, ωB97M-V missed three of our five marks. Its reaction enthalpies are off by 7 kJ/mol on average (8%) in 27 cases with no transition metal, which passed, and by 20 (24%) in 14 with one, which missed. Its 16 rates of abstraction are off threefold on average, which passed. Its 12 other rates are off twentyfold, and their changes between like cases by 106%, which missed. The worst are its only two of transition metals: Ti(NMe2)4 with NH3 is ten million times too slow, for no known reason, and Fe(CO)4 with H2, which changes spin, 20,000 times too fast. Its 20 activation energies are off by 7 kJ/mol (42%), which missed. In that order CCSD(T), which lacks that Ti case, is off by 6%, 16%, elevenfold, eightfold and 21%. Four more cases have no calculated rate. Nearly all the rates are of silanes and germanes, and none is of Mo, W, Ru, Rh or Ir, nor of an exchange between centres, a silylation, an addition to an oxo or a transfer of O.", "In 47 random cases with a rate, most of them small, a separate search from other random starts gave one over ten times higher in 1 (2%), by 300,000 times, and over ten times lower in 2.", "DFT refines only the potential's lowest saddle for a stage, unless that fails. "], "molecules": {"TaCp(CO)4": {"spin": "singlet", "reacting_bonds": ["Ta–C 2.39 Å, order 0.40; summed over that group's 5 donor atoms, 1.89"], "charges_e": ["Ta +0.17"], "dipole_D": 4.14, "symmetry_number": 1}, "HCl": {"spin": "singlet", "reacting_bonds": ["H–Cl 1.28 Å, order 0.99"], "dipole_D": 1.26, "symmetry_number": 1}, "TaCl(CO)4": {"spin": "singlet", "reacting_bonds": ["Ta–Cl 2.32 Å, order 1.09"], "charges_e": ["Ta +0.32"], "dipole_D": 0.21, "symmetry_number": 4}, "CpH": {"spin": "singlet", "reacting_bonds": ["H–C 1.11 Å, order 0.92"], "dipole_D": 0.49, "symmetry_number": 2}}, "reaction_enthalpy_at_298_K_kJ_mol": {"ωB97M-V": 95.2, "PW6B95-D3(BJ)": 98.1, "PBE0-D3(BJ)": 90.4, "r²SCAN-D4": 79.7, "range": "18.4 kJ/mol, 20% of their mean size", "signs": "agree"}, "of_which_zero_point_kJ_mol": 7.1, "reaction_entropy_at_298_K_J_mol_K": 25.9, "ωB97M-V_reaction_free_energy_at_1_bar_kJ_mol": {"100 °C": 85.3, "200 °C": 82.5, "300 °C": 79.8, "400 °C": 77.2}, "paths": [{"whole_spin": "singlet", "tries": 128, "path": "The lowest found. A lower one may exist.", "stages": [{"saddle_between": "the reactants' complex and the products' complex, by descents in DFT", "imaginary_mode_cm-1": "268i", "enthalpy_over_the_free_reactants_at_298_K_kJ_mol": {"ωB97M-V": 153.5, "PW6B95-D3(BJ)": 149.6, "PBE0-D3(BJ)": 144.8, "r²SCAN-D4": 136.8, "range": "16.7 kJ/mol, 11% of their mean size", "signs": "agree"}, "of_which_zero_point_kJ_mol": 2.0, "entropy_at_298_K_J_mol_K": -148.8, "parting": ["Ta–C 2.37 Å, order 0.43; summed over that group's 5 donor atoms, 1.73", "H–Cl 1.91 Å, order 0.28"], "forming": ["Ta–Cl 3.39 Å, order 0.26", "H–C 1.22 Å, order 0.63"], "charge_on_the_first_reactants_atoms_e": 0.42, "structure_Å": "Ta 0.00 0.00 0.00; C 0.88 1.90 -1.35; H 1.28 1.75 -2.35; C -0.51 2.16 -1.05; H -1.30 2.27 -1.79; C -0.67 2.25 0.34; H -1.59 2.50 0.86; C 0.66 2.08 0.99; H 0.97 2.81 1.75; C 1.58 1.83 -0.16; H 2.65 1.63 -0.04; C 0.37 -1.17 -1.68; O 0.59 -1.77 -2.63; C -1.81 -0.45 -0.90; O -2.82 -0.68 -1.38; C 1.25 -1.66 0.65; O 1.85 -2.61 0.83; C -1.12 -1.02 1.47; O -1.75 -1.53 2.27; Cl 1.84 -0.03 2.85; H 0.80 1.15 1.76"}], "lowest_complexes_found": [{"what": "the products' complex", "enthalpy_over_the_free_reactants_at_298_K_kJ_mol": {"ωB97M-V": 1.7, "PW6B95-D3(BJ)": 13.8, "PBE0-D3(BJ)": 21.0, "r²SCAN-D4": 26.7, "range": "25.0 kJ/mol, 158% of their mean size", "signs": "too near zero to tell"}, "entropy_at_298_K_J_mol_K": -145.8, "parting": ["Ta–C 2.29 Å, order 0.59; summed over that group's 5 donor atoms, 2.23", "H–Cl 4.65 Å, order 0.00"], "forming": ["Ta–Cl 2.47 Å, order 0.88", "H–C 1.10 Å, order 0.96"], "charge_on_the_first_reactants_atoms_e": 0.26}]}], "rates": {"°C": [100, 200, 300, 400], "log10_rate_constant_cm3_per_molecule_and_s": {"ωB97M-V": [-35.7, -31.0, -27.9, -25.7], "PW6B95-D3(BJ)": [-35.1, -30.5, -27.5, -25.4], "PBE0-D3(BJ)": [-34.5, -30.0, -27.1, -25.0], "r²SCAN-D4": [-33.3, -29.1, -26.4, -24.4], "range": [2.4, 1.9, 1.5, 1.3]}, "ωB97M-V_log10_chance_per_collision": [-26.3, -21.6, -18.6, -16.4], "ωB97M-V_limited_at_300_°C_by": "a saddle", "ωB97M-V_tunnelling_factor_at_the_highest_saddle": [1.0, 1.0, 1.0, 1.0]}, "run_times": ["search over shapes, conformers and spins, with the learned potential OrbMol-v2, 4 runs (2 to 19 atoms): 10 to 161 s each on 4 vCPUs (AMD EPYC, Intel Xeon).", "ωB97X-D3(BJ) relaxations and vibrations, and single points in four functionals, in PySCF (19 atoms): 4,039 s on 16 vCPUs (AMD EPYC).", "ωB97X-D3(BJ) relaxations and vibrations, and single points in four functionals, in PySCF, 2 runs (2 to 11 atoms): 8 to 154 s each on 4 vCPUs (AMD EPYC).", "ωB97X-D3(BJ) relaxations and vibrations, and single points in four functionals, in PySCF (10 atoms): 3,331 s on 8 vCPUs (Intel Xeon).", "search for a reaction's path, with the learned potential OrbMol-v2, 2 runs (21 atoms): 624 to 852 s each on 16 vCPUs (AMD EPYC, Intel Xeon).", "ωB97X-D3(BJ) saddle search and vibrations, and single points in four functionals, in PySCF (21 atoms): 5,655 s on 16 vCPUs (Intel Xeon).", "ωB97X-D3(BJ) relaxation of a complex, its vibrations, and single points in four functionals, in PySCF (21 atoms): 5,548 s on 16 vCPUs (Intel Xeon)."]}